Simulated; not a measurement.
{"material": "P6₃/mcm Ti₅Si₃(0001) on Fm-3m CeO₂(111)", "family": "metals on semiconductors and insulators", "design": {"substrate": "CeO2", "film": "Ti5Si3", "fit": 1}, "method": "One abrupt interface between two stoichiometric slabs in vacuum, at 0 K, with the film strained to the substrate. Indices are on the axes of each space group's standard setting. Each crystal was relaxed beforehand in r²SCAN+rVV10 in VASP. The learned potential PET-MAD ranked its faces and endings, and with D3 chose the arrangement, and but for magnetic metals and some other magnets set the film's thinning and inner displacements and each slab's far face, which DFT holds as they are. r²SCAN+rVV10 in our DFT code (PAW, 480 eV, dipole correction) relaxed up to 6 Å on each side of the interface, and the same atoms of each slab alone, for up to three pairs of endings. The values are those of the pair with the highest work of separation less the cost of its two cuts, which is the potential's less what the bare slabs gain in DFT. Band edges are those of the unstrained bulk crystals in HSE06, plus any spin–orbit shift from r²SCAN in VASP, lined up by the atoms' potentials in each slab's middle, and followed to the interface along any field there.", "check_against_measurements": {"summary": "The barriers were compared with published measurements on 249 pairs, whatever face was measured and with a pair's two barriers related by its measured gap, and were 0.45 eV off for electrons and 0.53 for holes (root mean square), with the largest misses on wide gaps. Their differences between two substrates under one metal beat predicting none, though for electrons only narrowly without the gaps of over 5 eV, but those between two metals on one substrate didn't: they were 0.44 eV off against 0.38, though 70% of those measured at 0.2 eV or more had the right sign. The works were compared with those of 62 pairs, mostly from liquid drops on ceramics or glass and then raised by 28% (the median by which the solid metals' calculated surface energies exceed their liquids' measured surface tensions), and were 0.76 J/m² too high on average, most of all on nitrides, SiC and diamond, and their differences were worse than predicting none (1.04 against 0.54 J/m²). The dipole is unchecked. Where two metals' barriers were calculated to differ by 0.65 eV or more, the measured difference was typically a third of that, so a ranking of metals is the calculation's, and may not hold in real contacts. The 25 electron barriers that were calculated at 0.6 eV or less, with 1.5 eV or more for holes, were 0.5 eV too low on average. About a fifth of the library was added after this comparison: most of its magnets, ordered alloys and semimetals, every crystal of over 24 atoms, and those with Pr, Nd or a noble gas. Eleven electron barriers with those metals, seven of them Cr's, were then 0.77 eV off, or 0.43 without Cr on BN, which was 2.2 eV too low. Three more were stopped unfinished.", "properties": {"electron barrier": {"bar": "missed, with an error in a change of substrate of 0.63 eV, against a bar of 0.40 and 1.31 for predicting no change", "least_change_taken_as_resolved": "0.65 eV"}, "hole barrier": {"bar": "missed, with an error in a change of substrate of 0.80 eV, against a bar of 0.40 and 1.71 for predicting no change", "least_change_taken_as_resolved": "0.8 eV"}}, "failed": {"a barrier's change between two metals on one substrate": "an error of 0.44 eV, against a bar of 0.40 and 0.38 for predicting no change", "work of separation": "an error in a change of 1.04 J/m², against a bar of 0.45 and 0.54 for predicting no change"}}, "known_limit": "Against measurements of liquid metals on crystals with a gap, this method's works of separation did worse than predicting no change. They are those of ideal, clean faces, and can be many times the measured ones, above all on diamond, SiC and nitrides.", "warnings": ["Nothing tests how far the two crystals would react in time, or whether this interface could be grown. Other faces, endings or oxygen contents can give very different values."], "caution": "Some of these results are doubtful; see the notes after them.", "substrate": {"formula": "CeO2", "space_group": "Fm-3m", "lattice_lengths_A": [5.422, 5.422, 5.422], "face": "(111)", "cells_in_the_ending": 1, "outer_planes_before_relaxing": "O, Ce at 0.8 Å, O at 1.6 Å", "on_the_relaxed_bare_face": "each element's outermost atom lies at a depth of 0.0 Å for O and 0.8 Å for Ce", "hse06_gap_eV": 3.48, "r2scan_rvv10_gap_without_spin_orbit_coupling_eV": 2.23, "spin_orbit_coupling_included": true, "bare_ionisation_energy_eV": 7.22, "bare_electron_affinity_eV": 3.74}, "film": {"formula": "Ti5Si3", "space_group": "P6_3/mcm", "lattice_lengths_A": [7.44, 7.44, 5.104], "face": "(0001)", "cells_in_the_ending": 1, "outer_planes_before_relaxing": "Ti₂, Ti₃Si₃ at 1.3 Å, Ti₂ at 2.6 Å", "on_the_relaxed_bare_face": "each element's outermost atom lies at a depth of 0.0 Å for Ti and 1.1 Å for Si", "note": "The lattice lengths are the unstrained crystal's, and the bare levels the strained film's.", "bare_work_function_eV": 3.02}, "fit": "1 cell of Ti₅Si₃(0001) on 4 of CeO₂(111), with [2-1-10] along [10-1], in 50.9 Å² and 112 atoms; the film is strained by +3.1% and +3.1% in the plane and −1.2% along its normal", "values": {"electron_barrier_eV": 0.7, "hole_barrier_eV": 2.77, "work_of_separation_J_per_m2": 2.6, "shortest_distance_across_A": 1.82, "interface_dipole_eV": -1.42}, "standard_errors": {"electron_barrier_eV": 0.2, "hole_barrier_eV": 0.2, "interface_dipole_eV": 0.2}, "definitions": {"electron_barrier_eV": "The substrate's conduction edge less the Fermi level.", "hole_barrier_eV": "The Fermi level less the substrate's valence edge.", "work_of_separation_J_per_m2": "The energy to part the interface into two relaxed slabs, with the film still strained.", "shortest_distance_across_A": "The shortest distance between an atom of the substrate and one of the film.", "interface_dipole_eV": "How far joining raises the film's levels against the substrate's, from where a common vacuum level puts them.", "standard_errors": "Rough allowances for tied endings, a field in a slab, charge in r²SCAN's bands or a semimetal's gap on the k-mesh. They aren't statistical, and leave out the method's own error."}, "search": ["the learned potential PET-MAD, with D3's dispersion, relaxed 32 placings of 3 pairs of endings, and has a work of separation of 3.02 J/m² for this one", "CeO₂ ends, before relaxing and in one cell of its face, in O, Ce at 0.8 Å, O at 1.6 Å", "Ti₅Si₃ ends, before relaxing and in one cell of its face, in Ti₂, Ti₃Si₃ at 1.3 Å, Ti₂ at 2.6 Å"], "other_endings": ["in the same DFT with Ti₅Si₃ ending in Ti, Ti₃Si₃ at 1.3 Å, Ti₂ at 2.6 Å (the cut goes through a plane of Ti₂, and leaves it partly filled, with Ti), which ranks 0.28 J/m² behind: electron barrier 0.71 eV, hole barrier 2.77 eV, dipole −1.07 eV and work of separation 2.35 J/m², with a bare work function of 3.38 eV for Ti₅Si₃ and Ti–O nearest across (its joined cell's furthest atom, of O, moved 0.76 Å; less sure, for charge in r²SCAN's own bands)", "in the same DFT with Ti₅Si₃ ending in Ti₃Si₃, Ti₂ at 1.3 Å, Ti₃Si₃ at 2.6 Å, which ranks 0.44 J/m² behind: electron barrier 0.73 eV, hole barrier 2.75 eV, dipole −0.05 eV and work of separation 2.15 J/m², with a bare work function of 4.41 eV for Ti₅Si₃ and Ti–O nearest across (its joined cell's furthest atom, of O, moved 2.63 Å; less sure, for charge in r²SCAN's own bands, a rearranged joined cell and the start of a reaction or of mixing)"], "bonding": "shortest distance across 1.82 Å (Ti–O, the film's atom first); contacts within 1.17 times their covalent radii and 0.7 Å of both atoms' shortest: Ti–O 13.7 per nm² at 1.82–2.05 Å", "structure": {"cell_A": [[7.668, 0.0, 0.0], [-3.834, 6.641, 0.0], [0.0, 0.0, 43.2]], "symbols": "O Ce O O Ce O O Ce O O Ce O O Ce O O Ce O O Ce O O Ce O O Ce O O Ce O O Ce O O Ce O O Ce O O Ce O O Ce O O Ce O O Ce O O Ce O O Ce O O Ce O O Ce O O Ce O O Ce O O Ce O Ti Ti Ti Si Si Si Ti Ti Ti Ti Ti Si Si Si Ti Ti Ti Ti Ti Si Si Si Ti Ti Ti Ti Ti Si Si Si Ti Ti Ti Ti Ti Si Si Si Ti Ti", "substrate_atoms": 72, "positions_from_the_learned_potential_A": [[0.0, 0.0, 6.64], [1.92, 1.11, 7.4], [0.0, 2.21, 8.2], [1.92, 1.11, 9.72], [-0.0, 2.22, 10.51], [3.83, 6.64, 11.29], [0.0, 2.21, 12.85], [-0.0, 0.0, 13.63], [1.92, 1.11, 14.42], [-0.0, 0.0, 15.98], [1.92, 1.11, 16.76], [0.0, 2.21, 17.55], [1.92, 1.11, 19.16], [-0.02, 2.22, 19.85], [0.02, 0.02, 20.78], [-0.12, 2.27, 22.45], [-3.81, 6.64, 22.96], [1.92, 1.11, 23.73], [-1.91, 3.32, 6.64], [0.0, 4.43, 7.4], [-1.92, 5.54, 8.2], [0.0, 4.43, 9.72], [-1.92, 5.54, 10.51], [5.75, 3.32, 11.29], [-1.92, 5.53, 12.85], [5.75, 3.32, 13.63], [0.0, 4.43, 14.42], [5.75, 3.32, 15.98], [0.0, 4.43, 16.76], [-1.92, 5.53, 17.55], [0.01, 4.44, 19.16], [-1.92, 5.52, 19.85], [-1.91, 3.32, 20.74], [-1.91, 5.41, 22.45], [5.75, 3.32, 23.08], [0.16, 4.92, 24.58], [3.84, 0.0, 6.64], [5.75, 1.11, 7.4], [3.84, 2.21, 8.2], [5.75, 1.11, 9.72], [3.83, 2.22, 10.51], [0.0, 6.64, 11.29], [3.83, 2.21, 12.85], [3.83, 0.0, 13.63], [5.75, 1.11, 14.42], [3.83, 0.0, 15.98], [5.75, 1.11, 16.76], [3.83, 2.21, 17.55], [5.75, 1.09, 19.16], [3.85, 2.22, 19.85], [3.81, 0.01, 20.78], [3.94, 2.28, 22.45], [3.82, 0.02, 22.96], [6.09, 0.71, 24.58], [1.92, 3.32, 6.64], [3.84, 4.43, 7.4], [1.92, 5.54, 8.2], [3.84, 4.43, 9.72], [1.92, 5.54, 10.51], [1.92, 3.32, 11.29], [1.92, 5.53, 12.85], [1.92, 3.32, 13.63], [3.83, 4.43, 14.42], [1.92, 3.32, 15.98], [3.83, 4.43, 16.76], [1.92, 5.53, 17.55], [3.82, 4.44, 19.17], [1.92, 5.53, 19.85], [1.92, 3.29, 20.78], [1.92, 5.53, 22.42], [1.9, 3.3, 22.96], [3.33, 4.32, 24.58], [3.89, 3.32, 36.46], [-0.98, 4.93, 36.46], [-0.99, 1.71, 36.45], [1.05, 3.32, 36.56], [4.27, 0.75, 36.55], [4.27, 5.88, 36.56], [1.91, 1.1, 35.55], [1.92, 5.53, 35.55], [-0.02, 3.31, 34.08], [4.8, 1.67, 34.08], [4.8, 4.96, 34.08], [2.73, 3.32, 34.12], [-0.4, 5.94, 34.12], [7.26, 0.69, 34.12], [1.92, 5.53, 32.88], [1.92, 1.1, 32.88], [3.84, 3.31, 31.6], [-0.96, 4.98, 31.61], [-0.96, 1.66, 31.6], [1.09, 3.32, 31.6], [4.25, 0.71, 31.6], [4.25, 5.92, 31.61], [1.92, 1.1, 30.37], [1.92, 5.53, 30.33], [-0.02, 3.31, 29.11], [4.8, 1.68, 29.11], [-2.86, 4.96, 29.11], [2.75, 3.34, 29.07], [-0.39, 5.91, 29.07], [7.23, 0.7, 29.07], [1.92, 5.53, 27.75], [1.92, 1.1, 27.98], [3.71, 3.42, 26.4], [-0.81, 5.03, 26.4], [6.68, 1.5, 26.4], [1.07, 3.2, 26.73], [4.15, 0.78, 26.73], [-3.32, 5.97, 26.73], [1.91, 1.1, 25.57], [1.92, 5.53, 25.26]], "relaxed_positions_A": [[0.0, 0.0, 6.64], [1.92, 1.11, 7.4], [0.0, 2.21, 8.2], [1.92, 1.11, 9.72], [-0.0, 2.22, 10.51], [3.83, 6.64, 11.29], [0.0, 2.21, 12.85], [0.0, 0.0, 13.63], [1.92, 1.11, 14.42], [0.0, 0.0, 15.98], [1.92, 1.11, 16.76], [0.0, 2.21, 17.55], [1.92, 1.11, 19.14], [-0.02, 2.22, 19.86], [0.02, 0.01, 20.77], [-0.11, 2.26, 22.46], [-3.8, 6.64, 22.97], [1.92, 1.11, 23.75], [-1.91, 3.32, 6.64], [0.0, 4.43, 7.4], [-1.92, 5.54, 8.2], [0.0, 4.43, 9.72], [-1.92, 5.54, 10.51], [5.75, 3.32, 11.29], [-1.92, 5.53, 12.85], [5.75, 3.32, 13.63], [0.0, 4.43, 14.42], [5.75, 3.32, 15.98], [0.0, 4.43, 16.76], [-1.92, 5.53, 17.55], [0.01, 4.43, 19.15], [-1.92, 5.52, 19.86], [-1.92, 3.32, 20.76], [-1.91, 5.42, 22.46], [5.75, 3.32, 23.1], [0.15, 4.93, 24.58], [3.84, 0.0, 6.64], [5.75, 1.11, 7.4], [3.84, 2.21, 8.2], [5.75, 1.11, 9.72], [3.83, 2.22, 10.51], [0.0, 6.64, 11.29], [3.83, 2.21, 12.85], [3.83, 0.0, 13.63], [5.75, 1.11, 14.42], [3.83, 0.0, 15.98], [5.75, 1.11, 16.76], [3.83, 2.21, 17.55], [5.75, 1.1, 19.15], [3.85, 2.22, 19.86], [3.81, 0.01, 20.77], [3.93, 2.28, 22.46], [3.82, 0.03, 22.97], [6.11, 0.72, 24.59], [1.92, 3.32, 6.64], [3.84, 4.43, 7.4], [1.92, 5.54, 8.2], [3.84, 4.43, 9.72], [1.92, 5.54, 10.51], [1.92, 3.32, 11.29], [1.92, 5.53, 12.85], [1.92, 3.32, 13.63], [3.83, 4.43, 14.42], [1.92, 3.32, 15.98], [3.83, 4.43, 16.76], [1.92, 5.53, 17.55], [3.83, 4.43, 19.15], [1.92, 5.53, 19.87], [1.92, 3.29, 20.77], [1.92, 5.53, 22.39], [1.9, 3.29, 22.97], [3.32, 4.3, 24.58], [3.9, 3.32, 36.53], [-0.98, 4.93, 36.53], [-0.99, 1.72, 36.53], [1.05, 3.32, 36.63], [4.27, 0.76, 36.63], [4.27, 5.88, 36.63], [1.92, 1.11, 35.63], [1.92, 5.53, 35.63], [-0.02, 3.32, 34.16], [4.81, 1.68, 34.15], [4.8, 4.96, 34.15], [2.73, 3.32, 34.2], [-0.4, 5.94, 34.2], [7.27, 0.7, 34.19], [1.92, 5.53, 32.95], [1.92, 1.11, 32.95], [3.84, 3.31, 31.68], [-0.96, 4.98, 31.68], [-0.96, 1.67, 31.68], [1.09, 3.32, 31.68], [4.25, 0.72, 31.68], [4.25, 5.92, 31.68], [1.92, 1.1, 30.45], [1.92, 5.53, 30.4], [-0.0, 3.31, 29.2], [4.79, 1.66, 29.2], [-2.87, 4.98, 29.2], [2.74, 3.35, 29.12], [-0.39, 5.91, 29.12], [7.23, 0.7, 29.12], [1.92, 5.53, 27.8], [1.92, 1.11, 28.06], [3.72, 3.44, 26.39], [-0.8, 5.02, 26.4], [6.66, 1.5, 26.39], [1.07, 3.21, 26.78], [4.16, 0.79, 26.78], [-3.31, 5.97, 26.78], [1.92, 1.11, 25.58], [1.92, 5.53, 25.27]], "largest_force_eV_per_A": 0.026}, "notes_on_the_results": {"warnings": ["The Fermi level has reached r²SCAN's own conduction band, whose carriers hold it back, so the barriers are less sure. The edges are read just behind the relaxed atoms."]}, "run_times": ["structure search with the learned potential PET-MAD and D3 (112 atoms): 280 s on 16 vCPUs (AMD EPYC).", "r²SCAN+rVV10 potentials and edges of a bulk crystal in our DFT code (3 atoms): 14 s on 16 vCPUs (AMD EPYC).", "HSE06 band edges of a bulk crystal in our DFT code (3 atoms): 74 s on 16 vCPUs (AMD EPYC).", "r²SCAN+rVV10 relaxation of a slab in our DFT code, 6 runs (72 to 112 atoms): 618 to 19,696 s each on 16 vCPUs (AMD EPYC, Intel Xeon).", "r²SCAN+rVV10 single point of a slab in our DFT code, 4 runs (72 to 112 atoms): 889 to 20,011 s each on 16 vCPUs (AMD EPYC, Intel Xeon).", "r²SCAN+rVV10 relaxation of a slab in our DFT code, 3 runs (40 atoms): 94 to 188 s each on 16 vCPUs (Intel Xeon).", "r²SCAN+rVV10 single point of a slab in our DFT code, 3 runs (40 atoms): 59 to 120 s each on 16 vCPUs (Intel Xeon)."]}